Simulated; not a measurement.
{"material": "Fd-3m PrPt₂(100) on Pnma Ba₅P₄(010)", "family": "metals on semiconductors and insulators", "design": {"substrate": "Ba5P4", "film": "PrPt2", "fit": 1}, "method": "Our DFT code. r²SCAN+rVV10 with PAW at 480 eV and a dipole correction, on two stoichiometric slabs that meet at one interface, in vacuum. A metal's slab is about 12 Å thick, and another's about 18 to 22 Å, or less in the densest crystals. The learned potential PET-MAD, with D3, thins the strained film, relaxes each slab's far face, and searches the placings of a few stored endings. It moves a magnetic metal, and some other magnets, only as a whole, and those thin as a usual metal does. For up to three pairs of endings, DFT then relaxes up to 6 Å on each side of the interface, with the rest of the film rigid, and the same atoms of each slab alone. The values are those of the pair with the highest work of separation less the cost of its two cuts, which is the potential's less what the bare slabs gain in DFT. Band edges are the unstrained bulk crystals' in HSE06, plus spin–orbit shifts from r²SCAN in VASP where an element is as heavy as Cu (in a magnet, only with Se, Br, Te or I). They are lined up by the atoms' potentials in each slab's middle, and followed to the interface along any field there. Where a metal's carriers enter r²SCAN's own bands, they are read just behind the relaxed atoms. The crystals were relaxed once beforehand in VASP's r²SCAN+rVV10, and PET-MAD ranked their faces.", "check_against_measurements": {"summary": "The barriers were compared with published measurements on 249 pairs, whatever face was measured and with a pair's two barriers related by its measured gap, and were 0.45 eV off for electrons and 0.53 for holes (root mean square), with the largest misses on wide gaps. Their differences between two substrates under one metal beat predicting none, though for electrons only narrowly without the gaps of over 5 eV, but those between two metals on one substrate didn't: they were 0.44 eV off against 0.38, though 70% of those measured at 0.2 eV or more had the right sign. The works were compared with those of 62 pairs, mostly from liquid drops on ceramics or glass and then raised by 28% (the median by which the solid metals' calculated surface energies exceed their liquids' measured surface tensions), and were 0.76 J/m² too high on average, most of all on nitrides, SiC and diamond, and their differences were worse than predicting none (1.04 against 0.54 J/m²). The dipole is unchecked. Where two metals' barriers were calculated to differ by 0.65 eV or more, the measured difference was typically a third of that, so a ranking of metals is the calculation's, and may not hold in real contacts. The 25 electron barriers that were calculated at 0.6 eV or less, with 1.5 eV or more for holes, were 0.5 eV too low on average. About a fifth of the library was added after this comparison: most of its magnets, ordered alloys and semimetals, every crystal of over 24 atoms, and those with Pr, Nd or a noble gas. Eleven electron barriers with those metals, seven of them Cr's, were then 0.77 eV off, or 0.43 without Cr on BN, which was 2.2 eV too low. Three more were stopped unfinished.", "properties": {"electron barrier": {"bar": "missed, with an error in a change of substrate of 0.63 eV, against a bar of 0.40 and 1.31 for predicting no change", "least_change_taken_as_resolved": "0.65 eV"}, "hole barrier": {"bar": "missed, with an error in a change of substrate of 0.80 eV, against a bar of 0.40 and 1.71 for predicting no change", "least_change_taken_as_resolved": "0.8 eV"}}, "failed": {"a barrier's change between two metals on one substrate": "an error of 0.44 eV, against a bar of 0.40 and 0.38 for predicting no change", "work of separation": "an error in a change of 1.04 J/m², against a bar of 0.45 and 0.54 for predicting no change"}}, "known_limit": "Against measurements of liquid metals on crystals with a gap, this method's works of separation did worse than predicting no change. They are those of ideal, clean faces, and can be many times the measured ones, above all on diamond, SiC and nitrides.", "no_result": "The band edges of bulk Ba₅P₄ couldn't be calculated, so no DFT was run on the interface. The electrons did not reach self-consistency.", "run_times": ["r²SCAN+rVV10 potentials and edges of a bulk crystal in our DFT code (36 atoms): 35 s on 16 vCPUs (Intel Xeon).", "HSE06 band edges of a bulk crystal in our DFT code (36 atoms): 22 s on 60 vCPUs (AMD EPYC).", "a step, with no result: 1,760 s on 16 vCPUs (AMD EPYC).", "structure search with the learned potential PET-MAD and D3 (198 atoms): 401 s on 16 vCPUs (Intel Xeon)."]}